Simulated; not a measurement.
{"subject": "Segregation of Zn to the Σ5 (310)[001] symmetric tilt boundary of W (bcc)", "series": ["Guests at the Σ5 (310)[001] symmetric tilt boundary of W (bcc), in which the guest changes", "Zn at the grain boundaries of W (bcc), in which the boundary changes", "Zn at the Σ5 (310)[001] symmetric tilt boundary of bcc metals, in which the host changes"], "method": "Plane-wave PAW r²SCAN, at a cutoff of 360 eV, with no spin–orbit coupling, zero-point energy or entropy. The periodic cell has 130 sites and one guest for every 0.79 nm² of the boundary, 9.4 Å from its images. Its size is fixed, and its second boundary, whose atoms are held, is 13.3 Å away. The learned potential PET-MAD proposed forms at the boundary from 19 starts. r²SCAN relaxed 6 of those forms, mostly the likeliest to be lowest. The perfect crystal, in a cell of 128 sites, was searched likewise. The starts had the guest both on sites and in holes, and an atom that it replaces goes to the perfect crystal. A guest beside a vacancy wasn't tried, and a large one may lie lower there. Relaxations ran to 0.015 eV/Å, looser than the program's default, on 5 k-points with a Gaussian smearing of 0.25 eV. Each energy is a single point on 26 k-points, at a smearing of 0.15 eV, with a search for lower electronic states, extrapolated to no smearing. In those the program solves a few k-points and interpolates to the rest, which isn't its default, and the search's trials take a coarser mesh. The other cells' meshes are about as dense. The other methods are such single points on r²SCAN's lowest structures, scaled to their own volume of W: PBEsol (330 eV, lengths × 0.9952) and RPBE (330 eV, lengths × 1.0091). Neighbours are an element's atoms up to 1.25 times as far as its nearest. A segregation energy is a form's energy less that of the guest's lowest form in the perfect crystal, so a negative one means that the boundary binds it. Whether the guest would dissolve or precipitate isn't tested.", "known_errors": "In our tests on 14 cases in metals, twice the area moved the lowest segregation energy by 0.04 eV on average (6% of the mean size, and at most 0.20 eV), and the change in the work of separation by 0.05 eV on average (5% of the mean size, and at most 0.39 eV). Harder searches on other potentials found a form over 0.05 eV lower, in the bulk or at the boundary, in none of 40 random cases, and on the faces in 1 of 40.", "lab_check": "This sort missed its lab check, of segregation energies in metals. Differences between guests' enthalpies in one metal were off by 0.43 eV, or 139% of their measured size. The median of three of our higher-energy boundaries stood for a polycrystal. Ours is the lowest site's energy at 0 K, while a measurement is made hot, and averages over many sites.", "clean_boundary": {"method": "r²SCAN", "crystal": "bcc", "sigma": 5, "disorientation_deg": 36.87, "energy_J_m2": 2.387, "excess_volume_A": 0.31, "work_of_separation_J_m2": 5.77, "roomiest_hole_radius_A": 2.23, "roomiest_hole_radius_in_the_bulk_A": 1.77, "repeat_in_coincidence_cells": 1, "found_by": "A search of 2,115 trials on interatomic potentials, ranked by the learned PET-MAD, varied the grains' slide, the boundary's number of atoms and its repeat, at the crystal's composition. r²SCAN relaxed the lowest candidates, and this is the lowest of those that ended soundly, or the simplest that ties with it."}, "in_the_perfect_crystal": [{"form": "in place of W", "r²SCAN": {"site_without_the_guest": {"neighbours": "14 W at a mean 2.92 Å", "Voronoi_volume_A3": 15.9}, "guest_to_neighbours_A": {"W": [2.77, 2.77, 2.77, 2.77, 2.77, 2.77, 2.77, 2.77, 3.13, 3.13, 3.13, 3.13, 3.13, 3.14]}, "guest_Voronoi_volume_A3": 16.1, "largest_move_of_the_host_A": 0.04, "guest_Bader_charge_e": 0.01}}], "at_the_boundary": [{"form": "in place of W, 1.2 Å from the plane", "such_places_per_nm2": 12.6, "r²SCAN": {"site_without_the_guest": {"neighbours": "11 W at a mean 2.89 Å", "Voronoi_volume_A3": 16.9}, "guest_to_neighbours_A": {"W": [2.58, 2.64, 2.66, 2.72, 2.72, 2.74, 2.98, 3.0, 3.01, 3.02]}, "guest_Voronoi_volume_A3": 16.6, "largest_move_of_the_host_A": 0.08, "guest_Bader_charge_e": -0.16, "segregation_energy_eV": -0.61}}, {"form": "in place of W, 2.1 Å from the plane", "such_places_per_nm2": 12.6, "r²SCAN": {"site_without_the_guest": {"neighbours": "13 W at a mean 2.92 Å", "Voronoi_volume_A3": 16.5}, "guest_to_neighbours_A": {"W": [2.7, 2.71, 2.71, 2.73, 2.76, 2.8, 2.83, 3.06, 3.1, 3.1, 3.12, 3.14, 3.2]}, "guest_Voronoi_volume_A3": 16.6, "largest_move_of_the_host_A": 0.09, "guest_Bader_charge_e": -0.12, "segregation_energy_eV": -0.26}}, {"form": "in place of W, on the plane (the roomiest site)", "such_places_per_nm2": 6.3, "r²SCAN": {"site_without_the_guest": {"neighbours": "14 W at a mean 3.03 Å", "Voronoi_volume_A3": 18.0}, "guest_to_neighbours_A": {"W": [2.65, 2.65, 2.74, 2.74, 3.0, 3.01, 3.1, 3.1, 3.15, 3.16, 3.19, 3.19]}, "guest_Voronoi_volume_A3": 18.0, "largest_move_of_the_host_A": 0.04, "guest_Bader_charge_e": -0.04, "segregation_energy_eV": -0.18}}, {"form": "interstitial, on the plane", "such_places_per_nm2": 6.3, "r²SCAN": {"nearest_site_of_the_clean_cell_A": 2.1, "guest_to_neighbours_A": {"W": [2.4, 2.4, 2.46, 2.46, 2.52, 2.52, 2.56, 2.57]}, "guest_Voronoi_volume_A3": 12.8, "largest_move_of_the_host_A": 0.32, "guest_Bader_charge_e": -0.67, "segregation_energy_eV": 0.04}}, {"form": "in place of W, 3.2 Å from the plane (the tightest site)", "such_places_per_nm2": 12.6, "r²SCAN": {"site_without_the_guest": {"neighbours": "13 W at a mean 2.90 Å", "Voronoi_volume_A3": 15.9}, "guest_to_neighbours_A": {"W": [2.72, 2.72, 2.73, 2.75, 2.76, 2.76, 2.78, 2.8, 3.08, 3.09, 3.1, 3.17, 3.19, 3.39]}, "guest_Voronoi_volume_A3": 16.0, "largest_move_of_the_host_A": 0.05, "guest_Bader_charge_e": -0.04, "segregation_energy_eV": 0.08}}], "lowest_form": {"segregation_energy_eV": {"r²SCAN": -0.61, "PBEsol": -0.55, "RPBE": -0.52}, "agreement": "The methods agree on the sign. In r²SCAN, PBEsol and RPBE the boundary binds the guest. They span 0.09 eV, or 15% of the largest."}, "cohesion": {"method": "The cell is parted at the weakest cut that was found for the clean boundary (others may be as weak) by 13 Å of vacuum, with a dipole correction, and relaxed. The change in the work of separation is the guest's energy on the faces less that in its lowest form at the boundary (Rice and Wang's measure), so a positive one strengthens it and a negative one embrittles it. This is ideal brittle parting, with no plasticity, and it matters only as far as the guest gathers there. r²SCAN relaxed 3 of the potential's forms on the faces.", "lab_check": "This sort passed its lab check, of the sign of a guest's effect on cohesion in metals. Most of those measurements are loose, and the size of the change is unchecked.", "with_the_guest_in_its_lowest_form_on_or_just_under_either_face": {"form": "in place of W, in the outermost plane of a face", "r²SCAN": {"site_without_the_guest": {"neighbours": "8 W at a mean 2.87 Å"}, "guest_to_neighbours_A": {"W": [2.68, 2.69, 2.74, 2.74, 3.06, 3.13, 3.15, 3.16]}, "largest_move_of_the_host_A": 0.09, "guest_Bader_charge_e": -0.12, "change_in_work_function_eV": 0.04, "segregation_energy_eV": -2.51}, "change_in_work_of_separation_eV_per_guest": {"r²SCAN": -1.9, "PBEsol": -1.86, "RPBE": -1.88}, "at_this_coverage": {"r²SCAN": {"J_m2": -0.38, "percent_of_the_clean_work": -6.6}}, "agreement": "The methods agree on the sign. In r²SCAN, PBEsol and RPBE it lowers the work of separation of the boundary. They span 0.04 eV, or 2% of the largest."}, "with_the_guest_left_where_that_cut_finds_it": "the same form"}, "structure": {"about": "The lowest form at the boundary, relaxed in r²SCAN, in Å, from the guest outwards. The boundary is normal to z.", "cell": [[7.922, 5.011, 0.0], [-7.922, 5.011, 0.0], [0.0, 0.0, 26.677]], "atoms": "Zn 0.00 0.00 0.00; W -0.52 -0.10 2.52; W -1.55 0.98 -1.90; W 1.66 0.96 -1.84; W -1.53 -2.08 -0.83; W 1.35 1.94 1.35; W 1.62 -2.06 -0.80; W -1.79 1.98 1.32; W 0.07 -1.05 -2.81; W -3.01 -0.05 0.06; W 0.06 2.91 -0.82; W 3.29 -0.07 0.08; W -0.21 -3.07 1.29; W 2.63 -0.08 2.55; W 1.10 -2.09 3.45; W 0.07 1.95 -3.85; W -3.10 -1.07 -2.86; W -3.11 2.95 -0.83; W 2.95 -3.04 1.31; W 3.24 -1.07 -2.85; W 3.23 2.94 -0.83; W 0.07 -4.06 -1.84; W -2.07 -2.07 3.43; W -3.75 -0.08 2.53; W -0.49 2.93 3.46; W 1.08 0.93 4.47; W -2.07 0.93 4.44; W -1.51 -0.06 -4.85; W -1.51 3.95 -2.86; W 1.66 -0.06 -4.85; W 4.55 1.96 1.32; W -4.70 0.96 -1.84; W 1.66 3.95 -2.85; W -1.51 -3.06 -3.85; W 1.65 -3.06 -3.84; W 4.82 0.95 -1.85; W 2.67 2.92 3.45; W -3.10 1.95 -3.85; W 3.24 1.95 -3.85; W -0.50 -1.08 5.48; W 4.27 -2.09 3.46; W -0.50 -4.07 4.47; W 0.08 -2.06 -5.84; W -6.20 -0.08 0.08; W 2.67 -1.08 5.49; W 4.26 0.95 4.47; W 5.78 -0.08 2.54; W 6.46 -0.07 0.07; W -3.67 -1.08 5.48; W -1.51 2.95 -5.86; W -4.68 -0.06 -4.84; W 1.66 2.95 -5.86; W -0.50 1.93 6.47; W 1.08 3.93 5.48; W 4.83 -0.06 -4.84; W 0.08 0.95 -6.86; W 0.08 4.96 -4.85; W -3.09 -2.06 -5.86; W -5.25 0.94 4.47; W 3.24 -2.06 -5.86; W 1.08 -3.08 6.47; W 2.67 1.93 6.47; W -6.90 -0.08 2.55; W -2.09 -3.08 6.47; W 1.08 -0.07 7.47; W -3.09 0.95 -6.85; W 3.25 0.95 -6.85; W -3.67 1.93 6.47; W -2.09 -0.07 7.46; W -1.50 -1.05 -7.85; W 5.84 -1.09 5.48; W 1.67 -1.05 -7.85; W 4.25 -0.07 7.47; W -0.51 -2.07 8.48; W 0.08 3.96 -7.85; W 1.08 2.94 8.48; W 2.66 -2.07 8.48; W -5.26 -0.07 7.47; W -1.50 1.94 -8.86; W -4.67 -1.05 -7.84; W -2.09 2.94 8.49; W 1.67 1.94 -8.86; W 4.84 -1.05 -7.85; W -6.26 0.95 -6.86; W 0.09 -3.07 -8.86; W 6.42 0.95 -6.86; W -3.68 -2.07 8.48; W -0.51 0.94 9.48; W 0.08 -0.05 -9.88; W 2.66 0.94 9.48; W -4.67 1.94 -8.86; W -3.68 0.94 9.48; W 4.84 1.94 -8.86; W -3.09 -0.05 -9.87; W 1.08 -4.07 9.48; W 3.25 -0.05 -9.87; W 7.42 -0.07 7.47; W 1.07 -1.06 10.47; W -2.10 -1.06 10.47; W -1.43 -2.06 -10.80; W 1.74 -2.06 -10.80; W 5.83 0.94 9.48; W 0.16 2.95 -10.80; W -0.51 3.95 10.47; W 4.24 -1.06 10.47; W -3.01 2.95 -10.80; W -6.26 -0.05 -9.88; W 1.07 1.93 11.49; W -5.27 -1.06 10.47; W 6.42 -0.05 -9.88; W -2.10 1.93 11.49; W -0.51 -3.08 11.49; W -4.59 -2.06 -10.80; W 1.37 0.91 -12.03; W 2.65 -3.08 11.49; W -1.80 0.91 -12.03; W 4.24 1.93 11.49; W -0.51 -0.05 12.50; W -0.21 -4.10 -12.03; W 2.66 -0.05 12.50; W 4.54 0.91 -12.03; W -3.68 -0.05 12.50; W -4.97 0.91 -12.03; W 1.00 -2.06 -13.26; W -2.17 -2.06 -13.26; W -0.59 2.95 -13.26; W 5.83 -0.05 12.50; W 2.58 2.95 -13.26; W 4.17 -2.06 -13.26; W -6.85 -0.05 12.50"}, "run_times": ["relaxations with the learned potential PET-MAD, which propose the guest's sites, 3 runs (128 to 130 atoms): 77 to 110 s each on 16 vCPUs (AMD EPYC, Intel Xeon).", "r²SCAN relaxation, 19 runs (128 to 131 atoms): 110 to 872 s each on 8 vCPUs (AMD EPYC, AMD EPYC 9755, Intel Xeon, Intel Xeon 6975P-C).", "r²SCAN single point, with a search for lower electronic states, in the DFT code, 8 runs (128 to 131 atoms): 365 to 1,335 s each on 16 vCPUs (Intel Xeon, Intel Xeon 6975P-C).", "PBEsol stresses of the perfect crystal, for its lattice, in the DFT code (1 atoms): 4 s on 16 vCPUs (AMD EPYC).", "PBEsol single point, with a search for lower electronic states, in the DFT code, 2 runs (128 atoms): 127 to 343 s each on 16 vCPUs (AMD EPYC, Intel Xeon).", "RPBE stresses of the perfect crystal, for its lattice, in the DFT code (1 atoms): 5 s on 16 vCPUs (AMD EPYC).", "RPBE single point, with a search for lower electronic states, in the DFT code, 2 runs (128 atoms): 114 to 177 s each on 16 vCPUs (AMD EPYC, AMD EPYC 9755).", "PBEsol single point, with a search for lower electronic states, in the DFT code, 4 runs (130 atoms): 19 to 28 s each on one H100.", "RPBE single point, with a search for lower electronic states, in the DFT code, 4 runs (130 atoms): 20 to 40 s each on one H100.", "r²SCAN single point, with a search for lower electronic states, in the DFT code, 2 runs (130 atoms): 60 to 71 s each on one H100."]}